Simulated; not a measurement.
{"material": "amorphous Ge₃₆Sb₁₈Se₂₅.₃Te₂₀.₇", "family": "chalcogenide glasses", "design": {"Ge": 36, "As": 0, "Sb": 18, "Si": 0, "Ga": 0, "chalcogens": {"Se": 55, "Te": 45}}, "nominal_atomic_percent": {"Ge": 36, "Sb": 18, "Se": 25.3, "Te": 20.7}, "method": "One small cell of this glass, which a learned potential quenched from the melt. r²SCAN-D3 in the DFT code relaxed the atoms without spin, in a cell whose volume the potential had set, and HSE06 was run on the result. A gap lies between a cell's highest filled and lowest empty levels at Γ. The gap without tail states leaves about four orbitals per hundred atoms out of each band. The formation energy is from the elements' crystals, with no correction. The quench is many orders of magnitude faster than any real melt's, and the glass has no hydrogen or pores, so a deposited film may be denser or lighter. This composition may crystallise or unmix when it is really melted. In tests r²SCAN-D3 lowered the potential's resting cells by 20 to 75 meV/atom, so the potential's structures are approximate.", "check_against_measurements": "None of these values has been checked against measurements.", "atoms_in_the_cell": {"Ge": 28, "Sb": 14, "Se": 20, "Te": 16}, "shows_crystalline_order": false, "formation_energy_ev_per_atom": -0.017, "r2scan_gap_ev": 0.606, "r2scan_gap_without_tail_states_ev": 1.084, "hse06_gap_ev": 0.845, "hse06_gap_without_tail_states_ev": 1.377, "relaxation": {"converged": true, "steps": 12, "energy_change_ev": -3.569, "largest_force_left_ev_per_angstrom": 0.041}, "structure_from_the_learned_potential": {"cubic_cell_side_angstrom": 13.285, "positions_angstrom": {"Ge": [[6.994, 4.668, 11.574], [1.248, 3.704, 1.308], [0.002, 9.171, 7.919], [0.306, 9.952, 5.532], [10.439, 11.036, 3.116], [1.997, 0.636, 10.957], [8.131, 11.649, 0.364], [10.078, 0.259, 8.366], [10.469, 12.011, 10.316], [1.413, 12.117, 4.849], [8.254, 8.361, 2.94], [11.28, 6.253, 11.192], [5.214, 6.247, 1.697], [5.459, 12.545, 0.218], [2.326, 11.321, 10.663], [3.939, 11.876, 4.257], [6.749, 0.512, 10.842], [2.061, 1.93, 2.88], [1.257, 2.606, 5.117], [7.851, 12.478, 5.999], [5.957, 10.784, 5.428], [10.923, 6.444, 8.725], [8.384, 0.754, 4.129], [11.364, 9.807, 9.435], [4.278, 0.991, 3.688], [2.241, 12.198, 0.947], [11.107, 5.017, 2.637], [6.242, 6.637, 8.312]], "Sb": [[7.906, 6.394, 6.201], [2.779, 4.592, 12.482], [8.444, 6.901, 12.118], [0.42, 3.525, 9.329], [3.185, 4.124, 6.24], [11.727, 12.698, 12.6], [6.985, 4.194, 4.489], [4.745, 8.489, 11.61], [1.4, 5.845, 3.014], [9.491, 0.813, 0.546], [3.918, 7.935, 7.351], [11.308, 8.788, 4.531], [7.24, 8.442, 9.998], [11.372, 2.6, 7.414]], "Se": [[1.205, 10.675, 12.765], [5.439, 4.18, 0.118], [0.669, 0.629, 6.328], [9.641, 4.592, 7.954], [12.043, 8.556, 11.364], [4.121, 10.988, 1.914], [10.129, 11.914, 6.573], [10.596, 0.259, 3.125], [5.772, 4.655, 9.509], [0.667, 13.077, 2.574], [3.775, 4.74, 3.706], [7.998, 10.949, 3.126], [9.048, 2.78, 5.178], [3.219, 0.844, 13.141], [8.17, 11.621, 10.999], [9.657, 8.49, 8.245], [12.908, 6.815, 7.449], [4.729, 11.118, 11.376], [13.092, 1.658, 11.1], [0.447, 5.461, 11.076]], "Te": [[8.597, 2.478, 11.396], [6.507, 1.346, 2.316], [2.379, 8.583, 4.753], [12.452, 4.218, 4.945], [4.895, 1.917, 6.053], [6.078, 8.07, 4.591], [8.473, 5.163, 2.184], [2.094, 8.696, 9.528], [5.068, 10.445, 7.873], [2.736, 7.07, 0.68], [3.079, 2.477, 9.466], [7.499, 0.839, 8.158], [11.996, 3.417, 0.753], [6.729, 8.595, 0.524], [12.106, 7.485, 2.147], [10.567, 10.289, 0.539]]}}, "structure_relaxed_by_dft": {"cubic_cell_side_angstrom": 13.285, "positions_angstrom": {"Ge": [[6.658, 4.667, 11.46], [1.288, 3.826, 1.557], [0.34, 9.271, 7.892], [0.462, 10.157, 5.465], [10.271, 11.033, 3.044], [2.273, 0.411, 11.057], [8.167, 11.945, 13.259], [10.191, 0.51, 8.376], [10.665, 12.234, 10.359], [1.664, 12.352, 5.205], [8.162, 8.238, 2.807], [11.411, 6.385, 11.218], [5.325, 5.984, 1.841], [5.586, 12.621, 0.032], [2.011, 11.226, 10.79], [4.211, 11.466, 4.186], [6.376, 0.532, 10.457], [2.325, 2.089, 3.123], [1.305, 2.53, 5.319], [7.529, 12.727, 6.276], [6.291, 10.53, 5.456], [11.119, 6.704, 8.763], [8.346, 0.733, 4.244], [11.726, 9.967, 9.518], [4.342, 0.706, 3.797], [2.245, 12.217, 1.116], [10.973, 4.803, 3.066], [6.159, 6.706, 8.162]], "Sb": [[8.013, 6.539, 6.179], [2.608, 4.56, 12.51], [8.159, 6.886, 11.886], [0.532, 3.358, 9.069], [3.358, 3.765, 6.477], [11.701, 13.062, 12.765], [7.136, 4.151, 4.829], [4.364, 8.454, 11.35], [1.469, 6.049, 3.151], [9.272, 1.139, 0.486], [3.922, 7.74, 6.98], [11.348, 8.981, 4.608], [6.896, 8.562, 9.91], [11.46, 2.865, 7.359]], "Se": [[1.071, 10.737, 13.029], [5.228, 4.064, 0.054], [0.272, 0.766, 6.542], [9.712, 4.885, 8.037], [12.512, 8.619, 11.34], [4.337, 11.051, 1.639], [9.849, 12.014, 6.771], [10.494, 0.155, 3.196], [5.484, 4.712, 9.342], [0.837, 13.053, 2.897], [3.742, 4.36, 3.932], [7.904, 10.827, 3.036], [9.4, 2.837, 4.893], [2.97, 0.942, 0.069], [8.409, 11.569, 10.81], [9.93, 8.785, 8.417], [12.918, 7.077, 7.163], [4.472, 11.068, 11.237], [0.075, 1.284, 10.551], [0.256, 5.123, 10.915]], "Te": [[8.225, 2.463, 11.285], [6.499, 1.309, 2.357], [2.414, 9.258, 4.012], [12.863, 4.473, 5.09], [4.617, 1.231, 6.336], [5.977, 7.792, 4.41], [7.897, 5.077, 2.301], [2.268, 7.869, 9.343], [4.632, 10.367, 7.616], [2.409, 7.02, 0.535], [3.979, 1.903, 9.836], [7.666, 1.429, 8.108], [12.073, 3.355, 1.055], [6.514, 8.195, 0.506], [12.116, 7.458, 2.381], [10.496, 10.59, 0.411]]}}, "run_times": ["a learned potential's quench at 0.5 K/ps in LAMMPS, 4 melts to a run, 4 runs (399 to 400 atoms): 5,667 to 7,605 s each on 4 vCPUs (AMD EPYC).", "a learned potential's quench of 6 small cells in LAMMPS (78 atoms): 212 s on 4 vCPUs (AMD EPYC).", "r²SCAN-D3 relaxation, 6 runs (77 to 80 atoms): 72 to 411 s each on 16 vCPUs (AMD EPYC, Intel Xeon).", "r²SCAN-D3 single point, 6 runs (77 to 80 atoms): 8 to 24 s each on 16 vCPUs (AMD EPYC, Intel Xeon).", "HSE06 single point, 6 runs (77 to 80 atoms): 36 to 63 s each on 16 vCPUs (AMD EPYC, Intel Xeon)."]}